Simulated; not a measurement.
{"material": "Fm-3m HfN(100) on P6₃/mmc WSe₂(0001)", "family": "metals on semiconductors and insulators", "design": {"substrate": "WSe2", "film": "HfN", "fit": 1}, "method": "One abrupt interface between two stoichiometric slabs in vacuum, at 0 K, with the film strained to the substrate. Indices are on the axes of each space group's standard setting. Each crystal was relaxed beforehand in r²SCAN+rVV10 in VASP. The learned potential PET-MAD ranked its faces and endings, and with D3 chose the arrangement, and but for magnetic metals and some other magnets set the film's thinning and inner displacements and each slab's far face, which DFT holds as they are. r²SCAN+rVV10 in our DFT code (PAW, 480 eV, dipole correction) relaxed up to 6 Å on each side of the interface, and the same atoms of each slab alone, for up to three pairs of endings. The values are those of the pair with the highest work of separation less the cost of its two cuts, which is the potential's less what the bare slabs gain in DFT. Band edges are those of the unstrained bulk crystals in HSE06, plus any spin–orbit shift from r²SCAN in VASP, lined up by the atoms' potentials in each slab's middle, and followed to the interface along any field there.", "check_against_measurements": {"summary": "The barriers were compared with published measurements on 249 pairs, whatever face was measured and with a pair's two barriers related by its measured gap, and were 0.45 eV off for electrons and 0.53 for holes (root mean square), with the largest misses on wide gaps. Their differences between two substrates under one metal beat predicting none, though for electrons only narrowly without the gaps of over 5 eV, but those between two metals on one substrate didn't: they were 0.44 eV off against 0.38, though 70% of those measured at 0.2 eV or more had the right sign. The works were compared with those of 62 pairs, mostly from liquid drops on ceramics or glass and then raised by 28% (the median by which the solid metals' calculated surface energies exceed their liquids' measured surface tensions), and were 0.76 J/m² too high on average, most of all on nitrides, SiC and diamond, and their differences were worse than predicting none (1.04 against 0.54 J/m²). The dipole is unchecked. Where two metals' barriers were calculated to differ by 0.65 eV or more, the measured difference was typically a third of that, so a ranking of metals is the calculation's, and may not hold in real contacts. The 25 electron barriers that were calculated at 0.6 eV or less, with 1.5 eV or more for holes, were 0.5 eV too low on average. About a fifth of the library was added after this comparison: most of its magnets, ordered alloys and semimetals, every crystal of over 24 atoms, and those with Pr, Nd or a noble gas. Eleven electron barriers with those metals, seven of them Cr's, were then 0.77 eV off, or 0.43 without Cr on BN, which was 2.2 eV too low. Three more were stopped unfinished.", "properties": {"electron barrier": {"bar": "missed, with an error in a change of substrate of 0.63 eV, against a bar of 0.40 and 1.31 for predicting no change", "least_change_taken_as_resolved": "0.65 eV"}, "hole barrier": {"bar": "missed, with an error in a change of substrate of 0.80 eV, against a bar of 0.40 and 1.71 for predicting no change", "least_change_taken_as_resolved": "0.8 eV"}}, "failed": {"a barrier's change between two metals on one substrate": "an error of 0.44 eV, against a bar of 0.40 and 0.38 for predicting no change", "work of separation": "an error in a change of 1.04 J/m², against a bar of 0.45 and 0.54 for predicting no change"}}, "known_limit": "Against measurements of liquid metals on crystals with a gap, this method's works of separation did worse than predicting no change. They are those of ideal, clean faces, and can be many times the measured ones, above all on diamond, SiC and nitrides.", "warnings": ["Nothing tests how far the two crystals would react in time, or whether this interface could be grown. Other faces, endings or oxygen contents can give very different values."], "substrate": {"formula": "WSe2", "space_group": "P6_3/mmc", "lattice_lengths_A": [3.299, 3.299, 13.083], "face": "(0001)", "cells_in_the_ending": 1, "outer_planes_before_relaxing": "Se, W at 1.7 Å", "on_the_relaxed_bare_face": "each element's outermost atom lies at a depth of 0.0 Å for Se and 1.7 Å for W", "hse06_gap_eV": 1.42, "r2scan_rvv10_gap_without_spin_orbit_coupling_eV": 1.12, "spin_orbit_coupling_included": true, "bare_ionisation_energy_eV": 5.12, "bare_electron_affinity_eV": 3.7}, "film": {"formula": "HfN", "space_group": "Fm-3m", "lattice_lengths_A": [4.514, 4.514, 4.514], "face": "(100)", "cells_in_the_ending": 1, "outer_planes_before_relaxing": "HfN, HfN at 2.3 Å", "on_the_relaxed_bare_face": "each element's outermost atom lies at a depth of 0.0 Å for N and 0.2 Å for Hf", "note": "The lattice lengths are the unstrained crystal's, and the bare levels the strained film's.", "bare_work_function_eV": 2.22}, "fit": "7 cells of HfN(100) on 8 of WSe₂(0001), with [011] along [11-20], in 75.4 Å² and 180 atoms; the film is strained by +3.4% and +2.3% in the plane and −0.7% along its normal", "values": {"electron_barrier_eV": 0.37, "hole_barrier_eV": 1.04, "work_of_separation_J_per_m2": 0.87, "shortest_distance_across_A": 2.95, "interface_dipole_eV": -1.85}, "standard_errors": {}, "definitions": {"electron_barrier_eV": "The substrate's conduction edge less the Fermi level.", "hole_barrier_eV": "The Fermi level less the substrate's valence edge.", "work_of_separation_J_per_m2": "The energy to part the interface into two relaxed slabs, with the film still strained.", "shortest_distance_across_A": "The shortest distance between an atom of the substrate and one of the film.", "interface_dipole_eV": "How far joining raises the film's levels against the substrate's, from where a common vacuum level puts them."}, "search": ["the learned potential PET-MAD, with D3's dispersion, relaxed 32 placings, and has a work of separation of 1.03 J/m² for this one", "WSe₂ ends, before relaxing and in one cell of its face, in Se, W at 1.7 Å", "HfN ends, before relaxing and in one cell of its face, in HfN, HfN at 2.3 Å"], "other_endings": [], "bonding": "shortest distance across 2.95 Å (Hf–Se, the film's atom first); contacts within 1.17 times their covalent radii and 0.7 Å of both atoms' shortest: Hf–Se 9.3 per nm² at 2.95–3.43 Å", "structure": {"cell_A": [[3.299, 0.0, 0.0], [0.0, 22.858, 0.0], [0.0, 0.0, 50.4]], "symbols": "Se W Se Se W Se Se W Se Se W Se Se W Se Se W Se Se W Se Se W Se Se W Se Se W Se Se W Se Se W Se Se W Se Se W Se Se W Se Se W Se Se W Se Se W Se Se W Se Se W Se Se W Se Se W Se Se W Se Se W Se Se W Se Se W Se Se W Se Se W Se Se W Se Se W Se Se W Se Se W Se Hf N Hf N Hf N Hf N Hf N Hf N Hf N Hf N Hf N Hf N Hf N Hf N Hf N Hf N Hf N Hf N Hf N Hf N Hf N Hf N Hf N Hf N Hf N Hf N Hf N Hf N Hf N Hf N Hf N Hf N Hf N Hf N Hf N Hf N Hf N Hf N Hf N Hf N Hf N Hf N Hf N Hf N", "substrate_atoms": 96, "positions_from_the_learned_potential_A": [[1.66, 0.95, 6.53], [0.0, 1.9, 8.19], [1.65, 0.95, 9.85], [3.3, 1.9, 13.17], [1.65, 0.95, 14.83], [3.3, 1.9, 16.5], [1.65, 0.95, 19.71], [3.3, 1.9, 21.37], [1.65, 0.95, 23.04], [3.29, 1.89, 26.38], [1.64, 1.0, 28.08], [3.26, 2.03, 29.71], [0.01, 3.8, 6.53], [1.65, 4.76, 8.19], [0.0, 3.8, 9.85], [1.65, 4.76, 13.17], [3.3, 3.81, 14.83], [1.65, 4.76, 16.5], [3.3, 3.81, 19.71], [1.65, 4.76, 21.37], [3.3, 3.81, 23.04], [1.66, 4.73, 26.26], [0.02, 3.86, 27.97], [1.68, 4.87, 29.6], [1.66, 6.66, 6.53], [0.0, 7.61, 8.19], [1.65, 6.66, 9.85], [-0.0, 7.62, 13.17], [1.65, 6.67, 14.83], [-0.0, 7.62, 16.5], [1.65, 6.67, 19.71], [-0.0, 7.62, 21.37], [1.65, 6.67, 23.04], [3.29, 7.61, 26.17], [1.64, 6.69, 27.86], [3.28, 7.63, 29.5], [0.01, 9.52, 6.53], [1.65, 10.47, 8.19], [0.0, 9.52, 9.85], [1.65, 10.48, 13.17], [3.3, 9.52, 14.83], [1.65, 10.48, 16.5], [3.3, 9.52, 19.71], [1.65, 10.48, 21.37], [3.3, 9.52, 23.04], [1.66, 10.49, 26.19], [0.01, 9.51, 27.84], [1.68, 10.38, 29.53], [1.66, 12.37, 6.53], [0.0, 13.33, 8.19], [1.65, 12.37, 9.85], [-0.0, 13.33, 13.17], [1.65, 12.38, 14.83], [-0.0, 13.33, 16.5], [1.65, 12.38, 19.71], [-0.0, 13.33, 21.37], [1.65, 12.38, 23.04], [3.29, 13.35, 26.32], [1.64, 12.33, 27.95], [3.27, 13.19, 29.65], [0.01, 15.23, 6.53], [1.65, 16.18, 8.19], [0.0, 15.23, 9.85], [1.65, 16.19, 13.17], [-0.0, 15.24, 14.83], [1.65, 16.19, 16.5], [-0.0, 15.24, 19.71], [1.65, 16.19, 21.37], [-0.0, 15.24, 23.04], [1.67, 16.19, 26.44], [0.03, 15.17, 28.08], [1.7, 16.09, 29.75], [1.66, 18.09, 6.53], [0.0, 19.04, 8.19], [1.65, 18.09, 9.85], [3.3, 19.05, 13.17], [1.65, 18.1, 14.83], [3.3, 19.05, 16.5], [1.65, 18.1, 19.71], [3.3, 19.05, 21.37], [1.65, 18.1, 23.04], [3.29, 19.04, 26.49], [1.64, 18.07, 28.14], [3.27, 19.03, 29.8], [0.01, 20.95, 6.53], [1.65, 21.9, 8.19], [0.0, 20.95, 9.85], [1.65, 21.91, 13.17], [3.3, 20.95, 14.83], [1.65, 21.91, 16.5], [3.3, 20.95, 19.71], [1.65, 21.91, 21.37], [3.3, 20.95, 23.04], [1.67, 21.9, 26.47], [0.03, 20.96, 28.15], [1.7, 21.98, 29.78], [0.77, 7.51, 43.7], [2.43, 9.14, 43.87], [2.42, 9.14, 41.56], [0.77, 7.51, 41.59], [0.77, 7.51, 39.33], [2.42, 9.14, 39.33], [2.42, 9.15, 37.07], [0.77, 7.51, 37.11], [0.76, 7.5, 34.85], [2.42, 9.14, 34.77], [2.41, 9.15, 32.64], [0.79, 7.5, 32.62], [0.77, 4.25, 43.7], [2.43, 5.88, 43.87], [2.42, 5.88, 41.56], [0.77, 4.25, 41.59], [0.77, 4.25, 39.33], [2.42, 5.88, 39.33], [2.42, 5.88, 37.07], [0.77, 4.25, 37.12], [0.77, 4.23, 34.87], [2.42, 5.87, 34.77], [2.38, 5.84, 32.64], [0.76, 4.21, 32.64], [0.77, 0.98, 43.7], [2.43, 2.61, 43.87], [2.42, 2.61, 41.56], [0.77, 0.98, 41.59], [0.77, 0.98, 39.33], [2.42, 2.61, 39.33], [2.42, 2.61, 37.08], [0.77, 0.98, 37.13], [0.77, 0.96, 34.89], [2.43, 2.6, 34.8], [2.48, 2.58, 32.66], [0.78, 0.95, 32.68], [0.77, 20.57, 43.7], [2.43, 22.21, 43.87], [2.42, 22.21, 41.56], [0.77, 20.57, 41.59], [0.77, 20.57, 39.33], [2.42, 22.21, 39.33], [2.41, 22.2, 37.09], [0.77, 20.57, 37.13], [0.77, 20.57, 34.89], [2.41, 22.19, 34.82], [2.36, 22.18, 32.67], [0.77, 20.56, 32.67], [0.77, 17.31, 43.7], [2.43, 18.94, 43.87], [2.42, 18.94, 41.56], [0.77, 17.31, 41.59], [0.77, 17.31, 39.33], [2.42, 18.94, 39.33], [2.42, 18.94, 37.09], [0.77, 17.31, 37.13], [0.76, 17.31, 34.89], [2.42, 18.94, 34.82], [2.47, 18.95, 32.68], [0.76, 17.32, 32.68], [0.77, 14.04, 43.7], [2.43, 15.68, 43.87], [2.42, 15.68, 41.56], [0.77, 14.04, 41.59], [0.77, 14.04, 39.33], [2.42, 15.68, 39.33], [2.41, 15.67, 37.09], [0.77, 14.04, 37.12], [0.77, 14.05, 34.87], [2.41, 15.68, 34.81], [2.36, 15.7, 32.66], [0.78, 14.07, 32.64], [0.77, 10.78, 43.7], [2.43, 12.41, 43.87], [2.42, 12.41, 41.56], [0.77, 10.78, 41.59], [0.77, 10.78, 39.33], [2.42, 12.41, 39.33], [2.42, 12.41, 37.07], [0.77, 10.78, 37.11], [0.77, 10.79, 34.85], [2.43, 12.42, 34.78], [2.47, 12.44, 32.65], [0.76, 10.8, 32.62]], "relaxed_positions_A": [[1.66, 0.95, 6.53], [0.0, 1.9, 8.19], [1.65, 0.95, 9.85], [3.3, 1.9, 13.17], [1.65, 0.95, 14.83], [3.3, 1.9, 16.5], [1.65, 0.95, 19.71], [3.3, 1.9, 21.37], [1.65, 0.95, 23.04], [3.27, 1.88, 26.38], [1.62, 0.99, 28.09], [3.24, 2.04, 29.73], [0.01, 3.8, 6.53], [1.65, 4.76, 8.19], [0.0, 3.8, 9.85], [1.65, 4.76, 13.17], [3.3, 3.81, 14.83], [1.65, 4.76, 16.5], [3.3, 3.81, 19.71], [1.65, 4.76, 21.37], [3.3, 3.81, 23.04], [1.65, 4.72, 26.25], [0.0, 3.85, 27.97], [1.67, 4.88, 29.61], [1.66, 6.66, 6.53], [0.0, 7.61, 8.19], [1.65, 6.66, 9.85], [0.0, 7.62, 13.17], [1.65, 6.67, 14.83], [0.0, 7.62, 16.5], [1.65, 6.67, 19.71], [0.0, 7.62, 21.37], [1.65, 6.67, 23.04], [3.28, 7.61, 26.15], [1.63, 6.68, 27.84], [3.27, 7.64, 29.5], [0.01, 9.52, 6.53], [1.65, 10.47, 8.19], [0.0, 9.52, 9.85], [1.65, 10.48, 13.17], [3.3, 9.52, 14.83], [1.65, 10.48, 16.5], [3.3, 9.52, 19.71], [1.65, 10.48, 21.37], [3.3, 9.52, 23.04], [1.65, 10.5, 26.17], [0.0, 9.51, 27.82], [1.67, 10.38, 29.53], [1.66, 12.37, 6.53], [0.0, 13.33, 8.19], [1.65, 12.37, 9.85], [0.0, 13.33, 13.17], [1.65, 12.38, 14.83], [0.0, 13.33, 16.5], [1.65, 12.38, 19.71], [0.0, 13.33, 21.37], [1.65, 12.38, 23.04], [3.28, 13.36, 26.29], [1.63, 12.33, 27.91], [3.26, 13.19, 29.64], [0.01, 15.23, 6.53], [1.65, 16.18, 8.19], [0.0, 15.23, 9.85], [1.65, 16.19, 13.17], [0.0, 15.24, 14.83], [1.65, 16.19, 16.5], [0.0, 15.24, 19.71], [1.65, 16.19, 21.37], [0.0, 15.24, 23.04], [1.65, 16.2, 26.42], [0.0, 15.17, 28.05], [1.68, 16.09, 29.76], [1.66, 18.09, 6.53], [0.0, 19.04, 8.19], [1.65, 18.09, 9.85], [3.3, 19.05, 13.17], [1.65, 18.1, 14.83], [3.3, 19.05, 16.5], [1.65, 18.1, 19.71], [3.3, 19.05, 21.37], [1.65, 18.1, 23.04], [3.27, 19.04, 26.48], [1.62, 18.06, 28.14], [3.25, 19.03, 29.81], [0.01, 20.95, 6.53], [1.65, 21.9, 8.19], [0.0, 20.95, 9.85], [1.65, 21.91, 13.17], [3.3, 20.95, 14.83], [1.65, 21.91, 16.5], [3.3, 20.95, 19.71], [1.65, 21.91, 21.37], [3.3, 20.95, 23.04], [1.66, 21.89, 26.47], [0.01, 20.96, 28.15], [1.68, 21.98, 29.8], [0.78, 7.51, 43.66], [2.43, 9.14, 43.84], [2.43, 9.14, 41.53], [0.78, 7.51, 41.55], [0.78, 7.51, 39.29], [2.43, 9.14, 39.29], [2.42, 9.14, 37.03], [0.77, 7.51, 37.1], [0.77, 7.51, 34.86], [2.42, 9.15, 34.75], [2.41, 9.15, 32.64], [0.78, 7.5, 32.62], [0.78, 4.24, 43.66], [2.43, 5.88, 43.84], [2.43, 5.88, 41.53], [0.78, 4.24, 41.55], [0.78, 4.25, 39.29], [2.43, 5.88, 39.29], [2.43, 5.88, 37.03], [0.78, 4.25, 37.11], [0.78, 4.23, 34.86], [2.42, 5.87, 34.75], [2.4, 5.85, 32.64], [0.77, 4.22, 32.63], [0.78, 0.98, 43.66], [2.43, 2.61, 43.84], [2.43, 2.61, 41.53], [0.78, 0.98, 41.55], [0.78, 0.98, 39.29], [2.43, 2.61, 39.29], [2.43, 2.61, 37.04], [0.78, 0.98, 37.11], [0.78, 0.97, 34.88], [2.43, 2.6, 34.77], [2.47, 2.58, 32.65], [0.78, 0.95, 32.65], [0.78, 20.57, 43.66], [2.43, 22.2, 43.84], [2.43, 22.2, 41.53], [0.78, 20.57, 41.55], [0.78, 20.57, 39.29], [2.43, 22.21, 39.29], [2.43, 22.2, 37.05], [0.78, 20.57, 37.11], [0.78, 20.57, 34.88], [2.43, 22.2, 34.79], [2.38, 22.19, 32.66], [0.77, 20.57, 32.66], [0.78, 17.31, 43.66], [2.43, 18.94, 43.84], [2.43, 18.94, 41.53], [0.78, 17.31, 41.55], [0.78, 17.31, 39.29], [2.43, 18.94, 39.29], [2.43, 18.94, 37.05], [0.78, 17.31, 37.11], [0.78, 17.31, 34.88], [2.43, 18.94, 34.79], [2.47, 18.95, 32.66], [0.77, 17.33, 32.65], [0.78, 14.04, 43.66], [2.43, 15.67, 43.84], [2.43, 15.67, 41.53], [0.78, 14.04, 41.55], [0.78, 14.04, 39.29], [2.43, 15.67, 39.29], [2.42, 15.68, 37.04], [0.78, 14.04, 37.11], [0.78, 14.06, 34.87], [2.42, 15.68, 34.78], [2.38, 15.7, 32.65], [0.78, 14.08, 32.63], [0.78, 10.78, 43.66], [2.43, 12.41, 43.84], [2.43, 12.41, 41.53], [0.78, 10.78, 41.55], [0.78, 10.78, 39.29], [2.43, 12.41, 39.29], [2.43, 12.41, 37.03], [0.78, 10.78, 37.11], [0.78, 10.79, 34.86], [2.43, 12.42, 34.76], [2.46, 12.44, 32.64], [0.77, 10.79, 32.62]], "largest_force_eV_per_A": 0.049}, "run_times": ["structure search with the learned potential PET-MAD and D3 (180 atoms): 208 s on 16 vCPUs (AMD EPYC).", "r²SCAN+rVV10 potentials and edges of a bulk crystal in our DFT code (6 atoms): 6 s on 16 vCPUs (AMD EPYC).", "HSE06 band edges of a bulk crystal in our DFT code (6 atoms): 15 s on 16 vCPUs (AMD EPYC).", "r²SCAN+rVV10 relaxation of a slab in our DFT code, 3 runs (84 to 180 atoms): 204 to 1,615 s each on 16 vCPUs (AMD EPYC).", "r²SCAN+rVV10 single point of a slab in our DFT code (180 atoms): 475 s on 60 vCPUs (AMD EPYC).", "r²SCAN+rVV10 single point of a slab in our DFT code, 2 runs (84 to 96 atoms): 133 to 178 s each on 16 vCPUs (AMD EPYC)."]}